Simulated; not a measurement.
{"series": "added HX (1.7 per nm²), on a rearranged form of amorphous InGaZnO₄ with OH", "what_changes": "the halogen X", "about": "These values are gathered from the members' own records, and the series may have further members that aren't given here. A pair of members is compared in the methods that have both. The methods disagree on it if two put it in opposite orders, each by more than any stated margin, and it's otherwise too close to tell if one is within that margin. Signs are counted likewise. A percentage is null where the mean size is within the margin. Agreement between methods doesn't show that they're right.", "quantities": [{"quantity": "the mean energy of HX(g) → HX(surface, split or whole), in eV", "methods_and_checks": ["r²SCAN+rVV10, on the lowest structures that a search on learned potentials and DFT's relaxations found. A mean or a change counts from the starting surface. RPBE, rev-vdW-DF2 and HSE06 are single points on the r²SCAN+rVV10 structures and lattice, and of those only rev-vdW-DF2 has dispersion. The cell keeps the untreated lattice, so a modified layer can be strained. Energies have no zero-point, thermal or spin–orbit terms, and none is a barrier. These values haven't been checked against measurements. The starting surface is a rearranged form, which a search with nothing added found below the surface as it was first made."], "members": [{"member": "F", "note": "Back bonds broken in the cell: 1. Added atoms that lie beneath a neighbour, other than H on N, O or a halogen: 0. Still whole: 0 of the 2 HF.", "r²SCAN+rVV10": -1.58, "RPBE": -1.09, "rev-vdW-DF2": -1.37, "HSE06": -1.38}, {"member": "Cl", "note": "Back bonds broken in the cell: 4 (2 of them to the starting surface's bridging OH, NHₓ or F). Added atoms that lie beneath a neighbour, other than H on N, O or a halogen: 0. Still whole: 0 of the 2 HCl. New bonds among the surface's own atoms: 1 Zn–O. Formed, and still on the surface: 1 H₂O (1 bonded to an atom of the surface).", "r²SCAN+rVV10": -1.84, "RPBE": -1.24, "rev-vdW-DF2": -1.7, "HSE06": -1.62}], "agreement": {"margin": 0.03, "all methods": {"on_each_member's_sign": {"agree": 2, "disagree": 0}, "on_each_pair's_order": {"agree": 1, "disagree": 0}}, "RPBE against r²SCAN+rVV10": {"on_each_member's_sign": {"agree": 2, "disagree": 0}, "on_each_pair's_order": {"agree": 1, "disagree": 0}, "mean_difference": 0.545, "mean_absolute_difference_as_percent_of_the_mean_size": 31.9, "mean_absolute_difference_in_changes_between_members_as_percent_of_their_mean_size": 42.3}, "rev-vdW-DF2 against r²SCAN+rVV10": {"on_each_member's_sign": {"agree": 2, "disagree": 0}, "on_each_pair's_order": {"agree": 1, "disagree": 0}, "mean_difference": 0.175, "mean_absolute_difference_as_percent_of_the_mean_size": 10.2, "mean_absolute_difference_in_changes_between_members_as_percent_of_their_mean_size": 26.9}, "HSE06 against r²SCAN+rVV10": {"on_each_member's_sign": {"agree": 2, "disagree": 0}, "on_each_pair's_order": {"agree": 1, "disagree": 0}, "mean_difference": 0.21, "mean_absolute_difference_as_percent_of_the_mean_size": 12.3, "mean_absolute_difference_in_changes_between_members_as_percent_of_their_mean_size": 7.7}}}, {"quantity": "the rise of the vacuum level over the slab's inside, in eV", "methods_and_checks": ["r²SCAN+rVV10, on the lowest structures that a search on learned potentials and DFT's relaxations found. A mean or a change counts from the starting surface. RPBE, rev-vdW-DF2 and HSE06 are single points on the r²SCAN+rVV10 structures and lattice, and of those only rev-vdW-DF2 has dispersion. The cell keeps the untreated lattice, so a modified layer can be strained. Energies have no zero-point, thermal or spin–orbit terms, and none is a barrier. These values haven't been checked against measurements. The starting surface is a rearranged form, which a search with nothing added found below the surface as it was first made. A rebuilt layer's shift of levels depends on the structure that its search ended in, which all the methods share. In 76 such layers a second search moved it by a mean 22% (0.24 eV) in r²SCAN+rVV10, and by up to 2 eV, with a change of sign. It moved 78 plain overlayers' shifts by a mean 4%, and seven of those by 0.05 to 0.5 eV."], "members": [{"member": "F", "r²SCAN+rVV10": 0.01, "RPBE": 0.03, "rev-vdW-DF2": 0.02, "HSE06": 0.0}, {"member": "Cl", "r²SCAN+rVV10": 0.41, "RPBE": 0.42, "rev-vdW-DF2": 0.4, "HSE06": 0.4}], "agreement": {"margin": 0.03, "all methods": {"on_each_member's_sign": {"agree": 1, "disagree": 0, "too_close_to_tell": 1}, "on_each_pair's_order": {"agree": 1, "disagree": 0}}, "RPBE against r²SCAN+rVV10": {"on_each_member's_sign": {"agree": 1, "disagree": 0, "too_close_to_tell": 1}, "on_each_pair's_order": {"agree": 1, "disagree": 0}, "mean_difference": 0.015, "mean_absolute_difference_as_percent_of_the_mean_size": 7.1, "mean_absolute_difference_in_changes_between_members_as_percent_of_their_mean_size": 2.5}, "rev-vdW-DF2 against r²SCAN+rVV10": {"on_each_member's_sign": {"agree": 1, "disagree": 0, "too_close_to_tell": 1}, "on_each_pair's_order": {"agree": 1, "disagree": 0}, "mean_difference": 0.0, "mean_absolute_difference_as_percent_of_the_mean_size": 4.8, "mean_absolute_difference_in_changes_between_members_as_percent_of_their_mean_size": 5.0}, "HSE06 against r²SCAN+rVV10": {"on_each_member's_sign": {"agree": 1, "disagree": 0, "too_close_to_tell": 1}, "on_each_pair's_order": {"agree": 1, "disagree": 0}, "mean_difference": -0.01, "mean_absolute_difference_as_percent_of_the_mean_size": 4.8, "mean_absolute_difference_in_changes_between_members_as_percent_of_their_mean_size": 0.0}}}, {"quantity": "the energy to take off ZnX₂(g), in eV", "methods_and_checks": ["r²SCAN+rVV10. Each value is one local removal from the lowest structure that a search found, with ligands from within 5 Å. What stays behind was only relaxed, so a value is an upper bound, and can jump by several eV between members with the atom that was within reach and how well its hole heals. All the methods share those structures, so their agreement doesn't make such a jump a trend in etching. None has been checked against a measurement. RPBE, rev-vdW-DF2 and HSE06 are single points on the r²SCAN+rVV10 structures and lattice, and of those only rev-vdW-DF2 has dispersion. The cell keeps the untreated lattice, so a modified layer can be strained. Energies have no zero-point, thermal or spin–orbit terms, and none is a barrier."], "members": [{"member": "F", "note": "Bonds cut: 4 Zn–O and 2 Ga–F. It had none of its 2 ligands, and took 2 from other atoms.", "r²SCAN+rVV10": 4.2, "RPBE": 2.97, "rev-vdW-DF2": 3.63, "HSE06": 3.77}, {"member": "Cl", "note": "Bonds cut: 4 Zn–O, 1 Ga–Cl and 1 In–Cl. It had none of its 2 ligands, and took 2 from other atoms. With the rest in its lowest known form it would be 3.42 eV in r²SCAN+rVV10.", "r²SCAN+rVV10": 4.28, "RPBE": 2.73, "rev-vdW-DF2": 3.72, "HSE06": 3.72}], "agreement": {"margin": 0.03, "all methods": {"on_each_member's_sign": {"agree": 2, "disagree": 0}, "on_each_pair's_order": {"agree": 0, "disagree": 1}}, "RPBE against r²SCAN+rVV10": {"on_each_member's_sign": {"agree": 2, "disagree": 0}, "on_each_pair's_order": {"agree": 0, "disagree": 1}, "mean_difference": -1.39, "mean_absolute_difference_as_percent_of_the_mean_size": 32.8, "mean_absolute_difference_in_changes_between_members_as_percent_of_their_mean_size": 400.0}, "rev-vdW-DF2 against r²SCAN+rVV10": {"on_each_member's_sign": {"agree": 2, "disagree": 0}, "on_each_pair's_order": {"agree": 1, "disagree": 0}, "mean_difference": -0.565, "mean_absolute_difference_as_percent_of_the_mean_size": 13.3, "mean_absolute_difference_in_changes_between_members_as_percent_of_their_mean_size": 12.5}, "HSE06 against r²SCAN+rVV10": {"on_each_member's_sign": {"agree": 2, "disagree": 0}, "on_each_pair's_order": {"agree": 0, "disagree": 1}, "mean_difference": -0.495, "mean_absolute_difference_as_percent_of_the_mean_size": 11.7, "mean_absolute_difference_in_changes_between_members_as_percent_of_their_mean_size": 162.5}}}, {"quantity": "the energy to take off H₂O(g), in eV", "methods_and_checks": ["r²SCAN+rVV10. Each value is one local removal from the lowest structure that a search found, with ligands from within 5 Å. What stays behind was only relaxed, so a value is an upper bound, and can jump by several eV between members with the atom that was within reach and how well its hole heals. All the methods share those structures, so their agreement doesn't make such a jump a trend in etching. None has been checked against a measurement. RPBE, rev-vdW-DF2 and HSE06 are single points on the r²SCAN+rVV10 structures and lattice, and of those only rev-vdW-DF2 has dispersion. The cell keeps the untreated lattice, so a modified layer can be strained. Energies have no zero-point, thermal or spin–orbit terms, and none is a barrier."], "members": [{"member": "F", "note": "Bonds cut: 2 Zn–O and 1 O–H. It had 1 of its 2 ligands, and took 1 from other atoms. With the rest in its lowest known form it would be 1.67 eV in r²SCAN+rVV10.", "r²SCAN+rVV10": 2.13, "RPBE": 1.62, "rev-vdW-DF2": 1.91, "HSE06": 2.02}, {"member": "Cl", "note": "Bonds cut: 1 Zn–O. It had 2 of its 2 ligands already.", "r²SCAN+rVV10": 1.09, "RPBE": 0.25, "rev-vdW-DF2": 0.95, "HSE06": 0.68}], "agreement": {"margin": 0.03, "all methods": {"on_each_member's_sign": {"agree": 2, "disagree": 0}, "on_each_pair's_order": {"agree": 1, "disagree": 0}}, "RPBE against r²SCAN+rVV10": {"on_each_member's_sign": {"agree": 2, "disagree": 0}, "on_each_pair's_order": {"agree": 1, "disagree": 0}, "mean_difference": -0.675, "mean_absolute_difference_as_percent_of_the_mean_size": 41.9, "mean_absolute_difference_in_changes_between_members_as_percent_of_their_mean_size": 31.7}, "rev-vdW-DF2 against r²SCAN+rVV10": {"on_each_member's_sign": {"agree": 2, "disagree": 0}, "on_each_pair's_order": {"agree": 1, "disagree": 0}, "mean_difference": -0.18, "mean_absolute_difference_as_percent_of_the_mean_size": 11.2, "mean_absolute_difference_in_changes_between_members_as_percent_of_their_mean_size": 7.7}, "HSE06 against r²SCAN+rVV10": {"on_each_member's_sign": {"agree": 2, "disagree": 0}, "on_each_pair's_order": {"agree": 1, "disagree": 0}, "mean_difference": -0.26, "mean_absolute_difference_as_percent_of_the_mean_size": 16.1, "mean_absolute_difference_in_changes_between_members_as_percent_of_their_mean_size": 28.8}}}]}